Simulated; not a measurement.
{"series": "Local modes of Si_Hf–W_Hf in monoclinic HfO₂, by charge", "what_changes": "the charge", "about": "These values are gathered from the members' own records, and the series may have further members that aren't given here. A pair of members is compared in the methods that have both. The methods disagree on it if two put it in opposite orders, each by more than any stated margin, and it's otherwise too close to tell if one is within that margin. Signs are counted likewise. A percentage is null where the mean size is within the margin. Agreement between methods doesn't show that they're right.", "quantities": [{"quantity": "the harmonic wavenumber of the highest local vibrational mode of the defect's light atoms and their neighbours, in cm⁻¹", "methods_and_checks": ["Plane-wave PAW DFT in VASP, by finite displacements, in cells of 64 to 224 sites. Each method relaxes the defect itself, on one fixed lattice. A mode counts as local only outside the host's phonon bands, so a defect with none may still vibrate faster than one whose mode lies in a gap between them. Another method's value is for the mode that is highest in r²SCAN, though it may not be that method's own highest. It's r²SCAN's value times their ratio, which may be from a smaller cell or fewer k-points. A small v is a vacancy. For modes of heavier atoms, r²SCAN passed a check against 45 measured lines in semiconductors, with none in an oxide. It found no mode for one. Its harmonic values of the rest were 2.0% off on average and 9% at worst, and its changes between defects in one host were 8% off, with the right sign in 269 of the 270 that were over 3%. HSE06 was about 2% off, and PBEsol and RPBE 3 to 4% too low."], "members": [{"member": "0", "note": "In r²SCAN it lies 14% above the host's phonon bands. The light atom with the largest share is Si (17%), which is nearest to O at 1.65 Å and O at 1.66 Å.", "r²SCAN": 938.0, "HSE06": 939.0, "PBEsol": 897.0, "RPBE": 906.0}, {"member": "+1", "note": "In r²SCAN it lies 16% above the host's phonon bands. The light atom with the largest share is Si (19%), which is nearest to O at 1.64 Å and O at 1.66 Å.", "r²SCAN": 949.0, "HSE06": 948.0, "PBEsol": 919.0, "RPBE": 934.0}, {"member": "+2", "note": "In r²SCAN it lies 16% above the host's phonon bands. The light atom with the largest share is Si (19%), which is nearest to O at 1.64 Å and O at 1.66 Å.", "r²SCAN": 951.0, "HSE06": 952.0, "PBEsol": 921.0, "RPBE": 936.0}], "agreement": {"margin": 10.0, "all methods": {"on_each_member's_sign": {"agree": 3, "disagree": 0}, "on_each_pair's_order": {"agree": 1, "disagree": 0, "too_close_to_tell": 2}}, "HSE06 against r²SCAN": {"on_each_member's_sign": {"agree": 3, "disagree": 0}, "on_each_pair's_order": {"agree": 1, "disagree": 0, "too_close_to_tell": 2}, "mean_difference": 0.333, "mean_absolute_difference_as_percent_of_the_mean_size": 0.1, "mean_absolute_difference_in_changes_between_members_as_percent_of_their_mean_size": null}, "PBEsol against r²SCAN": {"on_each_member's_sign": {"agree": 3, "disagree": 0}, "on_each_pair's_order": {"agree": 2, "disagree": 0, "too_close_to_tell": 1}, "mean_difference": -33.7, "mean_absolute_difference_as_percent_of_the_mean_size": 3.6, "mean_absolute_difference_in_changes_between_members_as_percent_of_their_mean_size": null}, "RPBE against r²SCAN": {"on_each_member's_sign": {"agree": 3, "disagree": 0}, "on_each_pair's_order": {"agree": 2, "disagree": 0, "too_close_to_tell": 1}, "mean_difference": -20.7, "mean_absolute_difference_as_percent_of_the_mean_size": 2.2, "mean_absolute_difference_in_changes_between_members_as_percent_of_their_mean_size": null}}}]}